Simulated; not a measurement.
{"subject": "Diffusion of Ru's own atoms along the Σ13 (31-40)[0001] symmetric tilt boundary of Ru (hcp)", "series": ["Solutes and the host's own atoms diffusing along the Σ13 (31-40)[0001] symmetric tilt boundary of Ru (hcp), in which the moving element changes", "Diffusion of the host's own atoms along grain boundaries of Ru (hcp), in which the boundary changes", "Diffusion of the host's own atoms along the Σ13 (31-40)[0001] symmetric tilt boundary of metals, in which the host changes"], "method": "Plane-wave PAW r²SCAN, at a cutoff of 450 eV, with no spin–orbit coupling, zero-point energy, tunnelling or entropy. The periodic cell has 144 sites and one defect, 8.5 Å from its images. Its size is fixed, as are the atoms at its second boundary, 12.0 Å away. The perfect crystal's cell has 96 sites, and meshes that are about as dense. A learned potential proposed the defect's forms and the hops between them, some of several atoms at once, within about 4.5 Å of the boundary. An optimiser of ours then relaxed on r²SCAN's forces the forms that might be lowest, and the forms and saddles of the lowest routes, aiming at 0.03 eV/Å, on 5 k-points and with a Gaussian smearing of 0.25 eV. Those runs had no spin. Each relaxed hop was traced from end to end, in steps that move no atom by more than about 1 Å, so a short one may have no points but its ends and its top. No frequencies were calculated. Each energy is a single point on 30 k-points, with a search for lower electronic states, extrapolated from a smearing of 0.15 eV. There the program solves a few k-points and interpolates to the rest, and the search's trials take a coarser mesh. The other methods are such single points on r²SCAN's deciding structures, on 30 k-points, scaled to their own volume of Ru: PBEsol (360 eV, lengths × 0.9954) and RPBE (360 eV, lengths × 1.0116). Lengths, charges and moments are r²SCAN's. A route is a chain of hops that carries the defect on without end, at least partly along the named direction, and its migration barrier is its highest point over that defect's lowest form. An activation energy adds the cost of forming that defect, with the host's atoms taken from or given to the perfect crystal.", "known_errors": "In random cases without a gap, a second search, twice as hard and on another potential, changed the easiest direction's value by 0.03 eV on average (2% of the mean value), and by over 0.1 eV in 4 of 32, and the other direction's by 0.02 eV on average (1% of the mean value), and by over 0.1 eV in 3 of 32. In tests, mostly of metals' grain boundaries, a new search in a cell of about twice the area changed the easiest direction's value by 0.15 eV on average (8% of the mean value), and by over 0.1 eV in 7 of 12, and the other direction's by 0.13 eV on average (6% of the mean value), and by over 0.1 eV in 3 of 11. One ordered boundary or interface at 0 K isn't a real one, which is more disordered and has many routes.", "lab_check": "This sort missed its lab check, of activation energies in metals. Differences between guests in one metal were off by 0.41 eV, or 148% of their measured size. Differences between metals' self-diffusion were off by 0.50 eV, or 54% of their measured size. Most guests' measurements are of the triple product, which includes segregation, and were compared with the route's top over the guest in the perfect crystal. The median of three of our higher-energy boundaries stood for a polycrystal. Each was taken in its easiest direction, though a real polycrystal needs the harder ones too.", "clean_boundary": {"method": "r²SCAN", "crystal": "hcp", "sigma": 13, "disorientation_deg": 27.8, "work_of_separation_J_m2": 5.06, "roomiest_hole_radius_A": 1.99, "roomiest_hole_radius_in_the_bulk_A": 1.89, "repeat_in_coincidence_cells": 1, "found_by": "A search of 13,219 trials on interatomic potentials, ranked by the learned PET-MAD, varied the grains' slide, the boundary's number of atoms and its repeat, at the crystal's composition. r²SCAN relaxed the lowest candidates, and this is the lowest of those that ended soundly, or the simplest that ties with it."}, "doubts": ["Some of these results are doubtful; see the notes after them."], "in_the_perfect_crystal": [{"defect": "the Ru vacancy", "searched": {"PET-MAD": {"starts": 5, "forms": 1, "paths": 2}, "r²SCAN": {"forms": 1, "paths": 1}}, "forms": [{"form": "A", "emptiest_Ru_site_before_it_was_emptied": {"neighbours_A": {"Ru": [2.64, 2.64, 2.64, 2.64, 2.64, 2.64, 2.7, 2.7, 2.7, 2.7, 2.7, 2.7]}, "next_atom_beyond_those_A": 3.78, "Voronoi_volume_A3": 13.5}, "nearest_atom_to_that_site_now_A": 2.61, "over_the_lowest_form_eV": {"r²SCAN": 0.0}}], "formation_energy_eV": {"r²SCAN": 2.89, "PBEsol": 3.11, "RPBE": 2.72}, "main_hops": [{"hop": 1, "between_forms": ["A", "A"], "atoms_that_move_A": [["Ru", 2.68]], "Ru_at_the_top": {"neighbours_A": {"Ru": [2.39, 2.44, 2.44, 2.55, 2.8, 2.81, 2.81, 2.81]}, "next_atom_beyond_those_A": 3.48, "Voronoi_volume_A3": 16.7, "Bader_charge_e": 0.09}, "top_over_its_two_ends_eV": {"r²SCAN": [2.38, 2.38]}, "top_over_the_lowest_form_eV": {"r²SCAN": 2.38}}], "lowest_route_in_any_direction": {"hops_in_a_repeat": 1, "repeat_A": 2.7, "highest_hop": 1, "migration_barrier_eV": {"r²SCAN": 2.38, "PBEsol": 2.45, "RPBE": 2.19}}}, {"defect": "the Ru interstitial", "searched": {"PET-MAD": {"starts": 44, "forms": 4, "paths": 375}, "r²SCAN": {"forms": 3, "paths": 1, "further_tops_looked_at": 5}}, "forms": [{"form": "A", "Ru_atom_farthest_off_a_site": {"neighbours_A": {"Ru": [2.11, 2.21, 2.33, 2.38, 2.56, 2.64, 2.7, 2.8]}, "next_atom_beyond_those_A": 3.2, "Voronoi_volume_A3": 12.1, "from_the_nearest_Ru_site_A": 1.08, "Bader_charge_e": -0.03}, "host_atoms_well_off_their_sites": 2, "over_the_lowest_form_eV": {"r²SCAN": 0.0}}, {"form": "C", "Ru_atom_farthest_off_a_site": {"neighbours_A": {"Ru": [2.13, 2.13, 2.13]}, "next_atom_beyond_those_A": 2.67, "Voronoi_volume_A3": 11.5, "from_the_nearest_Ru_site_A": 1.56, "Bader_charge_e": 0.01}, "host_atoms_well_off_their_sites": 1, "over_the_lowest_form_eV": {"r²SCAN": 0.62}}], "formation_energy_eV": {"r²SCAN": 8.69, "PBEsol": 9.16, "RPBE": 8.13}, "main_hops": [{"hop": 1, "between_forms": ["A", "A"], "atoms_that_move_A": [["Ru", 0.69]], "Ru_at_the_top": {"neighbours_A": {"Ru": [2.11, 2.21, 2.33, 2.38, 2.56, 2.64, 2.7, 2.8]}, "next_atom_beyond_those_A": 3.2, "Voronoi_volume_A3": 12.1, "Bader_charge_e": -0.03}, "top": "Its higher end, as no barrier was found between the two.", "top_over_its_two_ends_eV": {"r²SCAN": [0.0, 0.0]}, "top_over_the_lowest_form_eV": {"r²SCAN": 0.0}}], "lowest_route_in_any_direction": {"hops_in_a_repeat": 6, "repeat_A": 12.79, "highest_hop": 1, "migration_barrier_eV": {"r²SCAN": 0.0, "PBEsol": 0.0, "RPBE": 0.0}}}], "at_the_boundary": [{"defect": "the Ru vacancy", "searched": {"PET-MAD": {"starts": 45, "forms": 14, "paths": 53}, "r²SCAN": {"forms": 10, "paths": 4, "further_tops_looked_at": 1}}, "forms": [{"form": "A", "emptiest_Ru_site_before_it_was_emptied": {"height_A": 0.56, "neighbours_A": {"Ru": [2.4, 2.46, 2.55, 2.61, 2.61, 2.64, 2.64, 2.64, 2.83, 3.13, 3.13]}, "next_atom_beyond_those_A": 3.53, "Voronoi_volume_A3": 13.9}, "nearest_atom_to_that_site_now_A": 2.16, "over_the_lowest_form_eV": {"r²SCAN": 0.0}}, {"form": "B", "emptiest_Ru_site_before_it_was_emptied": {"height_A": 1.82, "neighbours_A": {"Ru": [2.4, 2.58, 2.59, 2.59, 2.61, 2.62, 2.69, 2.69, 2.72, 2.72, 2.82]}, "next_atom_beyond_those_A": 3.49, "Voronoi_volume_A3": 13.3}, "nearest_atom_to_that_site_now_A": 2.16, "over_the_lowest_form_eV": {"r²SCAN": 0.34}}, {"form": "C", "emptiest_Ru_site_before_it_was_emptied": {"height_A": 0.87, "neighbours_A": {"Ru": [2.46, 2.61, 2.61, 2.7, 2.7, 2.81, 2.82, 2.83, 2.84, 2.92, 2.92, 3.11]}, "next_atom_beyond_those_A": 3.49, "Voronoi_volume_A3": 14.9}, "nearest_atom_to_that_site_now_A": 2.31, "over_the_lowest_form_eV": {"r²SCAN": 0.46}}, {"form": "D", "emptiest_Ru_site_before_it_was_emptied": {"height_A": 0.98, "neighbours_A": {"Ru": [2.66, 2.71, 2.71, 2.72, 2.72, 2.78, 2.81, 2.86, 2.92, 2.92, 2.92, 3.13, 3.13]}, "next_atom_beyond_those_A": 3.48, "Voronoi_volume_A3": 15.9}, "nearest_atom_to_that_site_now_A": 2.62, "over_the_lowest_form_eV": {"r²SCAN": 0.78}}, {"form": "E", "emptiest_Ru_site_before_it_was_emptied": {"height_A": 1.96, "neighbours_A": {"Ru": [2.6, 2.61, 2.61, 2.63, 2.63, 2.66, 2.66, 2.66, 2.66, 2.68, 2.81]}, "next_atom_beyond_those_A": 3.68, "Voronoi_volume_A3": 13.8}, "nearest_atom_to_that_site_now_A": 2.19, "over_the_lowest_form_eV": {"r²SCAN": 0.86}}, {"form": "F", "emptiest_Ru_site_before_it_was_emptied": {"height_A": 2.48, "neighbours_A": {"Ru": [2.6, 2.64, 2.64, 2.66, 2.66, 2.66, 2.7, 2.7, 2.7, 2.76, 2.77]}, "next_atom_beyond_those_A": 3.48, "Voronoi_volume_A3": 14.3}, "nearest_atom_to_that_site_now_A": 2.47, "over_the_lowest_form_eV": {"r²SCAN": 0.96}}, {"form": "G", "emptiest_Ru_site_before_it_was_emptied": {"height_A": 3.24, "neighbours_A": {"Ru": [2.59, 2.59, 2.63, 2.63, 2.65, 2.65, 2.65, 2.65, 2.68, 2.68, 2.76, 2.92]}, "next_atom_beyond_those_A": 3.71, "Voronoi_volume_A3": 13.4}, "nearest_atom_to_that_site_now_A": 2.48, "over_the_lowest_form_eV": {"r²SCAN": 0.98}}, {"form": "H", "emptiest_Ru_site_before_it_was_emptied": {"height_A": 2.22, "neighbours_A": {"Ru": [2.62, 2.63, 2.63, 2.64, 2.65, 2.65, 2.71, 2.71, 2.75, 2.8, 2.8, 3.11]}, "next_atom_beyond_those_A": 3.76, "Voronoi_volume_A3": 14.2}, "nearest_atom_to_that_site_now_A": 2.48, "over_the_lowest_form_eV": {"r²SCAN": 0.98}}], "formation_energy_eV": {"r²SCAN": 1.42, "PBEsol": 1.5, "RPBE": 1.33}, "main_hops": [{"hop": 1, "between_forms": ["A", "E"], "atoms_that_move_A": [["Ru", 2.15]], "Ru_at_the_top": {"height_A": 1.19, "neighbours_A": {"Ru": [2.39, 2.46, 2.5, 2.57, 2.67, 2.72]}, "next_atom_beyond_those_A": 3.03, "Voronoi_volume_A3": 16.1, "Bader_charge_e": 0.04}, "top_over_its_two_ends_eV": {"r²SCAN": [1.08, 0.22]}, "top_over_the_lowest_form_eV": {"r²SCAN": 1.08}}, {"hop": 2, "between_forms": ["A", "H"], "atoms_that_move_A": [["Ru", 2.46]], "Ru_at_the_top": {"height_A": 0.78, "neighbours_A": {"Ru": [2.48, 2.48, 2.52, 2.53, 2.58, 2.63, 2.64, 2.78]}, "next_atom_beyond_those_A": 3.38, "Voronoi_volume_A3": 16.0, "Bader_charge_e": 0.01}, "top_over_its_two_ends_eV": {"r²SCAN": [1.15, 0.16]}, "top_over_the_lowest_form_eV": {"r²SCAN": 1.15}}, {"hop": 3, "between_forms": ["A", "B"], "atoms_that_move_A": [["Ru", 1.93]], "Ru_at_the_top": {"height_A": 0.55, "neighbours_A": {"Ru": [2.49, 2.56, 2.56, 2.7, 2.7, 2.7, 2.72]}, "next_atom_beyond_those_A": 3.27, "Voronoi_volume_A3": 16.8, "Bader_charge_e": 0.06, "moment_muB": 0.77}, "top_over_its_two_ends_eV": {"r²SCAN": [1.21, 0.87]}, "top_over_the_lowest_form_eV": {"r²SCAN": 1.21}}, {"hop": 4, "between_forms": ["H", "B"], "atoms_that_move_A": [["Ru", 2.42]], "Ru_at_the_top": {"height_A": 1.82, "neighbours_A": {"Ru": [2.5, 2.53, 2.63, 2.67, 2.86, 2.87, 2.88, 3.07, 3.08, 3.1]}, "next_atom_beyond_those_A": 3.24, "Voronoi_volume_A3": 17.7, "Bader_charge_e": 0.0}, "top_over_its_two_ends_eV": {"r²SCAN": [0.27, 0.91]}, "top_over_the_lowest_form_eV": {"r²SCAN": 1.25}}], "lowest_route_along_[0001]": {"hops_in_a_repeat": 2, "repeat_A": {"[0001]": 4.26, "[5-720]": 0.0}, "highest_hop": 1, "migration_barrier_eV": {"r²SCAN": 1.08, "PBEsol": 1.18, "RPBE": 1.02}}, "lowest_route_along_[5-720]": {"hops_in_a_repeat": 6, "repeat_A": {"[0001]": 0.0, "[5-720]": 9.75}, "highest_hop": 4, "migration_barrier_eV": {"r²SCAN": 1.25, "PBEsol": 1.34, "RPBE": 1.15}}}, {"defect": "the Ru interstitial", "searched": {"PET-MAD": {"starts": 116, "forms": 10, "paths": 59}, "r²SCAN": {"forms": 8, "paths": 2, "further_tops_looked_at": 1}}, "forms": [{"form": "A", "Ru_atom_farthest_off_a_site": {"height_A": 1.66, "neighbours_A": {"Ru": [2.32, 2.42, 2.46, 2.47, 2.55, 2.61]}, "next_atom_beyond_those_A": 2.97, "Voronoi_volume_A3": 14.3, "from_the_nearest_Ru_site_A": 1.27, "Bader_charge_e": 0.03}, "host_atoms_well_off_their_sites": 4, "over_the_lowest_form_eV": {"r²SCAN": 0.0}}, {"form": "B", "Ru_atom_farthest_off_a_site": {"height_A": 0.42, "neighbours_A": {"Ru": [2.13, 2.43, 2.5, 2.54, 2.56, 2.57, 2.59, 2.59, 2.7]}, "next_atom_beyond_those_A": 3.25, "Voronoi_volume_A3": 12.4, "from_the_nearest_Ru_site_A": 1.48, "Bader_charge_e": -0.02}, "host_atoms_well_off_their_sites": 1, "over_the_lowest_form_eV": {"r²SCAN": 0.29}}, {"form": "C", "Ru_atom_farthest_off_a_site": {"height_A": 1.19, "neighbours_A": {"Ru": [2.39, 2.44, 2.54, 2.57, 2.61, 2.67, 2.69, 2.72, 2.72, 2.79, 3.06]}, "next_atom_beyond_those_A": 3.48, "Voronoi_volume_A3": 13.6, "from_the_nearest_Ru_site_A": 1.6, "Bader_charge_e": 0.0}, "host_atoms_well_off_their_sites": 4, "over_the_lowest_form_eV": {"r²SCAN": 0.3}}, {"form": "D", "Ru_atom_farthest_off_a_site": {"height_A": 0.61, "neighbours_A": {"Ru": [2.31, 2.38, 2.45, 2.45, 2.61, 2.72, 2.78, 2.86, 2.88]}, "next_atom_beyond_those_A": 3.21, "Voronoi_volume_A3": 14.6, "from_the_nearest_Ru_site_A": 1.68, "Bader_charge_e": 0.04}, "host_atoms_well_off_their_sites": 3, "over_the_lowest_form_eV": {"r²SCAN": 0.73}}, {"form": "E", "Ru_atom_farthest_off_a_site": {"height_A": 0.67, "neighbours_A": {"Ru": [2.21, 2.32, 2.37, 2.45, 2.53]}, "next_atom_beyond_those_A": 2.82, "Voronoi_volume_A3": 14.0, "from_the_nearest_Ru_site_A": 1.16, "Bader_charge_e": 0.04}, "host_atoms_well_off_their_sites": 2, "over_the_lowest_form_eV": {"r²SCAN": 0.87}}, {"form": "F", "Ru_atom_farthest_off_a_site": {"height_A": 1.34, "neighbours_A": {"Ru": [2.26, 2.32, 2.4, 2.48, 2.68, 2.82, 2.83, 2.86]}, "next_atom_beyond_those_A": 3.05, "Voronoi_volume_A3": 13.9, "from_the_nearest_Ru_site_A": 1.36, "Bader_charge_e": -0.0}, "host_atoms_well_off_their_sites": 3, "over_the_lowest_form_eV": {"r²SCAN": 1.75}}, {"form": "G", "Ru_atom_farthest_off_a_site": {"height_A": 1.98, "neighbours_A": {"Ru": [2.22, 2.31, 2.39, 2.4, 2.64, 2.71]}, "next_atom_beyond_those_A": 2.87, "Voronoi_volume_A3": 13.9, "from_the_nearest_Ru_site_A": 1.22, "Bader_charge_e": 0.03}, "host_atoms_well_off_their_sites": 4, "over_the_lowest_form_eV": {"r²SCAN": 2.05}}, {"form": "H", "Ru_atom_farthest_off_a_site": {"height_A": 1.99, "neighbours_A": {"Ru": [2.23, 2.32, 2.38, 2.41, 2.63, 2.7]}, "next_atom_beyond_those_A": 2.88, "Voronoi_volume_A3": 13.9, "from_the_nearest_Ru_site_A": 1.22, "Bader_charge_e": 0.03}, "host_atoms_well_off_their_sites": 4, "over_the_lowest_form_eV": {"r²SCAN": 2.13}}], "formation_energy_eV": {"r²SCAN": 2.0, "PBEsol": 2.27, "RPBE": 1.9}, "main_hops": [{"hop": 1, "between_forms": ["B", "A"], "atoms_that_move_A": [["Ru", 1.46], ["Ru", 1.26], ["Ru", 1.0]], "Ru_at_the_top": {"height_A": 2.07, "neighbours_A": {"Ru": [2.37, 2.48, 2.49, 2.61, 2.66, 2.79, 2.84, 3.01, 3.01]}, "next_atom_beyond_those_A": 3.04, "Voronoi_volume_A3": 14.9, "Bader_charge_e": 0.01}, "top_over_its_two_ends_eV": {"r²SCAN": [0.31, 0.59]}, "top_over_the_lowest_form_eV": {"r²SCAN": 0.59}}, {"hop": 2, "between_forms": ["B", "A"], "atoms_that_move_A": [["Ru", 2.31], ["Ru", 2.17], ["Ru", 1.45], ["Ru", 1.25], ["Ru", 1.24]], "Ru_at_the_top": {"height_A": 1.31, "neighbours_A": {"Ru": [2.33, 2.41, 2.46, 2.53, 2.63, 2.68, 2.72, 2.73, 2.77, 2.83]}, "next_atom_beyond_those_A": 3.23, "Voronoi_volume_A3": 13.5, "Bader_charge_e": 0.01}, "top_over_its_two_ends_eV": {"r²SCAN": [0.63, 0.92]}, "top_over_the_lowest_form_eV": {"r²SCAN": 0.92}}], "lowest_route_along_[0001]": {"hops_in_a_repeat": 2, "repeat_A": {"[0001]": 4.26, "[5-720]": 0.0}, "highest_hop": 1, "migration_barrier_eV": {"r²SCAN": 0.59, "PBEsol": 0.53, "RPBE": 0.53}}, "lowest_route_along_[5-720]": {"hops_in_a_repeat": 4, "repeat_A": {"[0001]": 8.52, "[5-720]": 9.75}, "highest_hop": 2, "migration_barrier_eV": {"r²SCAN": 0.92, "PBEsol": 0.93, "RPBE": 0.85}}}], "result": {"in the perfect crystal": {"carried_in_r²SCAN_by": "the Ru vacancy", "activation_energy_eV": {"r²SCAN": 5.27, "PBEsol": 5.57, "RPBE": 4.91}}, "along [0001]": {"carried_in_r²SCAN_by": "the Ru vacancy", "activation_energy_eV": {"r²SCAN": 2.51, "PBEsol": 2.68, "RPBE": 2.36}}, "along [5-720]": {"carried_in_r²SCAN_by": "the Ru vacancy", "activation_energy_eV": {"r²SCAN": 2.67, "PBEsol": 2.84, "RPBE": 2.48}}, "easiest_direction_less_the_perfect_crystal_eV": {"r²SCAN": -2.76, "PBEsol": -2.89, "RPBE": -2.55}, "agreement": "The methods agree on the sign. In r²SCAN, PBEsol and RPBE the activation energy is lower along the boundary. They span 0.34 eV, or 12% of the largest.", "log10_rates": {"about": "The common logarithm of (kT/h) exp(−E/kT), per second, with that activation energy as E. The prefactor is assumed, and entropies and correlation are left out, so it may be off by a few powers of ten.", "at_100_C": {"easiest direction": {"r²SCAN": -21.0, "PBEsol": -23.3, "RPBE": -19.0, "spread": 4.3}, "perfect crystal": {"r²SCAN": -58.3, "PBEsol": -62.3, "RPBE": -53.4, "spread": 8.9}}, "at_400_C": {"easiest direction": {"r²SCAN": -5.6, "PBEsol": -6.9, "RPBE": -4.5, "spread": 2.4}, "perfect crystal": {"r²SCAN": -26.3, "PBEsol": -28.6, "RPBE": -23.6, "spread": 5.0}}}}, "structures": {"of": "the Ru vacancy, at the boundary, relaxed in r²SCAN", "cell_A": [[8.5247, 0.0, 0.0], [4.2623, 9.7498, 0.0], [0.0, 0.0, 23.9904]], "boundary_at_z_A": 12.0, "symbols": "Ru Ru Ru Ru Ru Ru Ru Ru Ru Ru Ru Ru Ru Ru Ru Ru Ru Ru Ru Ru Ru Ru Ru Ru Ru Ru Ru Ru Ru Ru Ru Ru Ru Ru Ru Ru Ru Ru Ru Ru Ru Ru Ru Ru Ru Ru Ru Ru Ru Ru Ru Ru Ru Ru Ru Ru Ru Ru Ru Ru Ru Ru Ru Ru Ru Ru Ru Ru Ru Ru Ru Ru Ru Ru Ru Ru Ru Ru Ru Ru Ru Ru Ru Ru Ru Ru Ru Ru Ru Ru Ru Ru Ru Ru Ru Ru Ru Ru Ru Ru Ru Ru Ru Ru Ru Ru Ru Ru Ru Ru Ru Ru Ru Ru Ru Ru Ru Ru Ru Ru Ru Ru Ru Ru Ru Ru Ru Ru Ru Ru Ru Ru Ru Ru Ru Ru Ru Ru Ru Ru Ru Ru Ru", "lowest_form_A": [[3.2, 2.25, 0.56], [1.07, 8.08, 0.67], [3.2, 9.56, 0.87], [1.07, 5.43, 0.98], [3.2, 6.9, 1.82], [1.07, 2.8, 1.96], [1.07, 7.67, 22.03], [3.2, 2.03, 22.17], [1.07, 0.56, 23.01], [3.2, 4.69, 23.12], [1.07, 3.2, 23.32], [3.2, 7.13, 23.43], [7.46, 2.25, 0.56], [5.33, 8.08, 0.67], [7.46, 9.56, 0.87], [5.33, 5.43, 0.98], [7.46, 6.9, 1.82], [5.33, 2.8, 1.96], [5.33, 7.67, 22.03], [7.46, 2.03, 22.17], [5.33, 0.56, 23.01], [7.46, 4.69, 23.12], [5.33, 3.2, 23.32], [7.46, 7.13, 23.43], [3.2, 4.31, 2.23], [1.07, 0.18, 2.5], [3.2, 1.63, 3.05], [1.07, 7.28, 3.25], [3.2, 8.78, 3.59], [1.07, 4.67, 3.77], [3.2, 6.14, 4.34], [1.07, 2.04, 4.55], [3.19, 3.54, 4.89], [1.07, 9.17, 5.09], [3.2, 0.91, 5.64], [1.07, 6.53, 5.84], [3.2, 8.05, 6.2], [1.07, 3.92, 6.44], [3.2, 5.4, 6.95], [1.07, 1.3, 7.17], [3.2, 2.79, 7.49], [1.07, 8.45, 7.7], [3.19, 0.17, 8.28], [1.07, 5.77, 8.46], [3.19, 7.3, 8.78], [1.07, 3.17, 9.05], [3.17, 4.63, 9.58], [1.07, 0.52, 9.85], [3.18, 2.05, 10.11], [1.07, 7.68, 10.18], [3.19, 9.15, 11.05], [1.07, 4.89, 11.3], [3.16, 6.52, 11.34], [1.07, 7.54, 12.55], [3.2, 1.69, 12.6], [1.07, 0.22, 12.79], [3.22, 4.35, 12.97], [1.07, 2.9, 13.58], [3.2, 6.98, 13.94], [1.07, 5.45, 14.16], [3.2, 9.58, 14.46], [1.07, 8.13, 15.03], [3.19, 2.48, 15.17], [1.07, 0.98, 15.5], [3.2, 5.08, 15.71], [1.07, 3.59, 16.2], [3.2, 7.72, 16.51], [1.07, 6.2, 16.84], [3.19, 0.58, 17.04], [1.07, 8.84, 17.6], [3.19, 3.2, 17.77], [1.07, 1.7, 18.14], [3.2, 5.81, 18.35], [1.07, 4.32, 18.88], [3.2, 8.44, 19.12], [1.07, 6.94, 19.44], [3.2, 1.29, 19.65], [1.07, 9.57, 20.24], [3.2, 3.92, 20.39], [1.07, 2.42, 20.74], [3.2, 6.52, 20.94], [1.07, 5.07, 21.49], [3.2, 9.19, 21.77], [7.46, 4.31, 2.23], [5.33, 0.18, 2.49], [7.46, 1.63, 3.05], [5.33, 7.28, 3.25], [7.46, 8.78, 3.59], [5.33, 4.67, 3.76], [7.46, 6.14, 4.34], [5.33, 2.04, 4.54], [7.46, 3.54, 4.89], [5.33, 9.18, 5.09], [7.46, 0.91, 5.64], [5.33, 6.54, 5.84], [7.46, 8.05, 6.2], [5.33, 3.93, 6.39], [7.46, 5.4, 6.95], [5.33, 1.29, 7.16], [7.46, 2.79, 7.49], [5.33, 8.47, 7.72], [7.46, 0.17, 8.28], [5.33, 5.78, 8.45], [7.47, 7.3, 8.78], [5.33, 3.21, 8.97], [7.49, 4.63, 9.58], [5.33, 0.55, 9.8], [7.48, 2.04, 10.1], [5.33, 7.67, 10.18], [7.47, 9.15, 11.05], [5.33, 5.08, 11.19], [7.5, 6.52, 11.34], [5.33, 2.62, 11.41], [5.33, 7.5, 12.55], [7.46, 1.69, 12.6], [5.33, 0.24, 12.85], [7.44, 4.35, 12.97], [5.33, 2.87, 13.8], [7.46, 6.98, 13.94], [5.33, 5.46, 14.21], [7.46, 9.58, 14.46], [5.33, 8.13, 15.02], [7.47, 2.48, 15.17], [5.33, 0.98, 15.54], [7.46, 5.08, 15.71], [5.33, 3.6, 16.29], [7.46, 7.72, 16.51], [5.33, 6.21, 16.84], [7.47, 0.58, 17.04], [5.33, 8.84, 17.59], [7.47, 3.2, 17.77], [5.33, 1.7, 18.15], [7.46, 5.81, 18.35], [5.33, 4.32, 18.89], [7.46, 8.44, 19.11], [5.33, 6.94, 19.45], [7.46, 1.29, 19.65], [5.33, 9.57, 20.23], [7.46, 3.92, 20.39], [5.33, 2.42, 20.74], [7.46, 6.52, 20.94], [5.33, 5.07, 21.5], [7.46, 9.19, 21.77]], "top_of_the_easiest_route_A": [[3.2, 2.25, 0.56], [1.07, 8.08, 0.67], [3.2, 9.56, 0.87], [1.07, 5.43, 0.98], [3.2, 6.9, 1.82], [1.07, 2.8, 1.96], [1.07, 7.67, 22.03], [3.2, 2.03, 22.17], [1.07, 0.56, 23.01], [3.2, 4.69, 23.12], [1.07, 3.2, 23.32], [3.2, 7.13, 23.43], [7.46, 2.25, 0.56], [5.33, 8.08, 0.67], [7.46, 9.56, 0.87], [5.33, 5.43, 0.98], [7.46, 6.9, 1.82], [5.33, 2.8, 1.96], [5.33, 7.67, 22.03], [7.46, 2.03, 22.17], [5.33, 0.56, 23.01], [7.46, 4.69, 23.12], [5.33, 3.2, 23.32], [7.46, 7.13, 23.43], [3.19, 4.31, 2.23], [1.06, 0.19, 2.49], [3.19, 1.64, 3.05], [1.06, 7.28, 3.25], [3.19, 8.78, 3.59], [1.06, 4.68, 3.76], [3.19, 6.15, 4.34], [1.06, 2.05, 4.55], [3.19, 3.54, 4.91], [1.06, 9.18, 5.1], [3.19, 0.92, 5.64], [1.05, 6.55, 5.84], [3.19, 8.06, 6.2], [1.05, 3.93, 6.41], [3.18, 5.4, 6.94], [1.07, 1.31, 7.18], [3.18, 2.81, 7.52], [1.06, 8.46, 7.69], [3.19, 0.19, 8.3], [1.05, 5.8, 8.44], [3.19, 7.3, 8.78], [0.94, 3.26, 8.98], [3.16, 4.63, 9.54], [1.04, 0.54, 9.83], [2.36, 2.43, 10.81], [1.06, 7.67, 10.18], [3.22, 9.11, 11.01], [1.14, 4.82, 11.3], [3.19, 6.49, 11.34], [1.08, 7.5, 12.55], [3.25, 1.56, 12.84], [1.05, 0.19, 12.81], [3.25, 4.31, 13.01], [1.06, 2.9, 13.53], [3.21, 6.94, 13.95], [1.07, 5.43, 14.18], [3.21, 9.56, 14.46], [1.09, 8.1, 15.03], [3.2, 2.49, 15.18], [1.08, 0.97, 15.49], [3.21, 5.06, 15.72], [1.08, 3.58, 16.22], [3.21, 7.71, 16.51], [1.08, 6.19, 16.85], [3.21, 0.57, 17.05], [1.08, 8.83, 17.6], [3.2, 3.19, 17.79], [1.08, 1.69, 18.14], [3.21, 5.8, 18.36], [1.08, 4.32, 18.88], [3.21, 8.44, 19.11], [1.07, 6.93, 19.45], [3.2, 1.28, 19.65], [1.07, 9.56, 20.24], [3.2, 3.92, 20.39], [1.07, 2.42, 20.74], [3.2, 6.52, 20.94], [1.07, 5.06, 21.49], [3.2, 9.19, 21.77], [7.46, 4.31, 2.23], [5.32, 0.19, 2.49], [7.46, 1.63, 3.05], [5.32, 7.28, 3.25], [7.46, 8.78, 3.59], [5.32, 4.68, 3.76], [7.45, 6.15, 4.34], [5.32, 2.04, 4.55], [7.45, 3.55, 4.88], [5.32, 9.19, 5.1], [7.45, 0.92, 5.65], [5.32, 6.55, 5.84], [7.44, 8.08, 6.23], [5.32, 3.94, 6.39], [7.44, 5.41, 6.93], [5.3, 1.3, 7.17], [7.42, 2.8, 7.46], [5.32, 8.47, 7.72], [7.45, 0.18, 8.27], [5.31, 5.79, 8.44], [7.46, 7.31, 8.78], [5.36, 3.23, 8.98], [7.44, 4.67, 9.56], [5.36, 0.51, 9.78], [7.42, 2.09, 10.15], [5.34, 7.66, 10.19], [7.46, 9.13, 11.01], [5.35, 4.99, 11.22], [7.48, 6.52, 11.34], [4.88, 2.45, 11.28], [5.33, 7.48, 12.55], [7.48, 1.71, 12.5], [5.39, 0.21, 12.82], [7.47, 4.37, 12.97], [5.42, 2.87, 13.69], [7.48, 6.96, 13.96], [5.35, 5.44, 14.22], [7.47, 9.49, 14.52], [5.33, 8.11, 15.02], [7.49, 2.47, 15.14], [5.36, 0.98, 15.52], [7.48, 5.06, 15.72], [5.34, 3.58, 16.27], [7.47, 7.69, 16.53], [5.34, 6.19, 16.85], [7.48, 0.58, 17.03], [5.34, 8.84, 17.59], [7.48, 3.19, 17.77], [5.34, 1.69, 18.14], [7.47, 5.8, 18.36], [5.34, 4.32, 18.89], [7.47, 8.44, 19.11], [5.34, 6.93, 19.45], [7.47, 1.28, 19.65], [5.34, 9.56, 20.23], [7.47, 3.92, 20.39], [5.33, 2.42, 20.74], [7.47, 6.52, 20.94], [5.33, 5.06, 21.49], [7.46, 9.19, 21.77]]}, "notes_on_the_results": {"doubts": ["For the Ru interstitial, at the boundary: its highest hop along [5-720] moves 5 atoms at once, by 8.4 Å in all, in a cell only 8.5 Å wide, so its barrier may depend on that width."]}, "run_times": ["search for forms and paths on the learned potential PET-MAD, 2 runs (143 to 145 atoms): 563 to 1,272 s each on 16 vCPUs (AMD EPYC).", "r²SCAN relaxations of forms, paths and saddles in the DFT code, 25 runs (95 to 145 atoms): 87 to 3,979 s each on 8 vCPUs (AMD EPYC, Intel Xeon).", "search for forms and paths on the learned potential PET-MAD, 12 runs (95 to 145 atoms): 1 to 2,826 s each on 8 vCPUs (AMD EPYC, Intel Xeon).", "r²SCAN single point, with a search for lower electronic states, in the DFT code, 23 runs (143 to 145 atoms): 47 to 79 s each on one H200.", "PBEsol stresses of the perfect crystal, for its lattice, in the DFT code (2 atoms): 13 s on 16 vCPUs (AMD EPYC).", "PBEsol single point, with a search for lower electronic states, in the DFT code, 8 runs (143 to 145 atoms): 20 to 27 s each on one H200.", "RPBE stresses of the perfect crystal, for its lattice, in the DFT code (2 atoms): 13 s on 16 vCPUs (AMD EPYC).", "RPBE single point, with a search for lower electronic states, in the DFT code, 8 runs (143 to 145 atoms): 22 to 25 s each on one H200.", "r²SCAN single point, with a search for lower electronic states, in the DFT code, 6 runs (95 to 97 atoms): 548 to 732 s each on 8 vCPUs (AMD EPYC).", "PBEsol single point, with a search for lower electronic states, in the DFT code, 4 runs (95 to 97 atoms): 238 to 396 s each on 8 vCPUs (AMD EPYC).", "RPBE single point, with a search for lower electronic states, in the DFT code, 4 runs (95 to 97 atoms): 251 to 418 s each on 8 vCPUs (AMD EPYC)."]}